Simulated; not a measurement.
{"series": "Wet etching by HO₂⁻, as an oxidant, with 3 further water molecules: M(OH)₃–M′H₃", "what_changes": "the elements M and M′", "about": "These values are gathered from the members' own records, and the series may have further members that aren't given here. A pair of members is compared in the methods that have both. The methods disagree on it if two put it in opposite orders, each by more than any stated margin, and it's otherwise too close to tell if one is within that margin. Signs are counted likewise. A percentage is null where the mean size is within the margin. Agreement between methods doesn't show that they're right.", "quantities": [{"quantity": "the free-energy barrier at 25 °C, in kJ/mol, as the largest rise from the separate reactants, their complex or an intermediate", "methods_and_checks": ["Each cluster is a free molecule, whose name gives the bond that breaks after a dash, or as atoms 1 and 2 of its SMILES, and one step's rate isn't a film's etch rate. The functionals' values are def2-TZVPD single points by PySCF 2.15.1, in SMD water unless another continuum is named, on B3LYP-D4's structures, which a learned potential proposed, and with B3LYP-D4's vibrations. Any CCSD(T) is Psi4 1.11's DLPNO, with MP2's correction to the basis limit and ωB97M-V's solvation. The separate reactants are the cluster alone, and the etchant with its waters, each at 1 mol/L but for water, which is pure. Every method's barrier is along the path whose top is the lowest found by ωB97M-V, though it may start from a minimum beside that path, and every method's highest free energy is on that same path, which needn't be the lowest by the other methods. These calculations missed their check against measurements. ωB97M-V's barriers are 13 kJ/mol (17%) off on average for molecules in water, and order 49 of 53 clearly different pairs rightly, but its differences are about as far off as the measured ones are large. Against films' etch rates it's 27 kJ/mol (30%) off for Si, Ge and their compounds, and 44 (54%) too low for metals' oxides. It orders only 24 of 35 clear pairs of films rightly, and wrongly makes nitride faster than silica in dilute HF, and Ge slower than Si in H₂O₂.", "In our oxidations by peroxides, ωB97M-V is on average 14 kJ/mol (about 12% of the barrier) above CCSD(T) at 100 highest saddles whose O–O is over 1.7 Å, by up to 49, but on average level with it at 292 shorter ones. So a barrier with a long O–O is probably too high, and its choice between two mechanisms with unlike O–O lengths is unreliable.", "The products' complex is the lowest oxidised form that was found, which may lie further steps beyond the last saddle."], "members": [{"member": "Si(OH)₃–GeH₃", "note": "Oxidation in several steps.", "ωB97M-V": 39.3, "PBE0-D3(BJ)": 45.4, "r²SCAN-D4": 39.4, "LC-ωPBE-D3(BJ)": 63.8, "ωB97M-V in C-PCM": 39.3}, {"member": "Ge(OH)₃–SiH₃", "note": "Oxidation in several steps. Its record lists a doubt.", "ωB97M-V": 79.2, "PBE0-D3(BJ)": 65.1, "LC-ωPBE-D3(BJ)": 82.3, "ωB97M-V in C-PCM": 83.7}, {"member": "Ge(OH)₃–GeH₃", "note": "Oxidation in several steps.", "ωB97M-V": 87.9, "PBE0-D3(BJ)": 72.3, "r²SCAN-D4": 35.0, "LC-ωPBE-D3(BJ)": 117.2, "ωB97M-V in C-PCM": 71.3}, {"member": "Si(OH)₃–SnH₃", "note": "Oxidation in several steps.", "ωB97M-V": 36.9, "PBE0-D3(BJ)": 44.5, "r²SCAN-D4": 38.6, "LC-ωPBE-D3(BJ)": 43.1, "ωB97M-V in C-PCM": 36.5}, {"member": "Ge(OH)₃–SnH₃", "note": "Oxidation in several steps.", "ωB97M-V": 72.2, "PBE0-D3(BJ)": 63.1, "r²SCAN-D4": 24.4, "LC-ωPBE-D3(BJ)": 101.5, "ωB97M-V in C-PCM": 53.6}]}, {"quantity": "the path's highest free energy above the separate reactants at 25 °C, in kJ/mol", "methods_and_checks": ["Each cluster is a free molecule, whose name gives the bond that breaks after a dash, or as atoms 1 and 2 of its SMILES, and one step's rate isn't a film's etch rate. The functionals' values are def2-TZVPD single points by PySCF 2.15.1, in SMD water unless another continuum is named, on B3LYP-D4's structures, which a learned potential proposed, and with B3LYP-D4's vibrations. Any CCSD(T) is Psi4 1.11's DLPNO, with MP2's correction to the basis limit and ωB97M-V's solvation. The separate reactants are the cluster alone, and the etchant with its waters, each at 1 mol/L but for water, which is pure. Every method's barrier is along the path whose top is the lowest found by ωB97M-V, though it may start from a minimum beside that path, and every method's highest free energy is on that same path, which needn't be the lowest by the other methods. These calculations missed their check against measurements. ωB97M-V's barriers are 13 kJ/mol (17%) off on average for molecules in water, and order 49 of 53 clearly different pairs rightly, but its differences are about as far off as the measured ones are large. Against films' etch rates it's 27 kJ/mol (30%) off for Si, Ge and their compounds, and 44 (54%) too low for metals' oxides. It orders only 24 of 35 clear pairs of films rightly, and wrongly makes nitride faster than silica in dilute HF, and Ge slower than Si in H₂O₂.", "In our oxidations by peroxides, ωB97M-V is on average 14 kJ/mol (about 12% of the barrier) above CCSD(T) at 100 highest saddles whose O–O is over 1.7 Å, by up to 49, but on average level with it at 292 shorter ones. So a barrier with a long O–O is probably too high, and its choice between two mechanisms with unlike O–O lengths is unreliable.", "The products' complex is the lowest oxidised form that was found, which may lie further steps beyond the last saddle."], "members": [{"member": "Si(OH)₃–GeH₃", "ωB97M-V": 34.0, "PBE0-D3(BJ)": 36.0, "r²SCAN-D4": 27.0, "LC-ωPBE-D3(BJ)": 61.7, "ωB97M-V in C-PCM": 25.7}, {"member": "Ge(OH)₃–SiH₃", "ωB97M-V": 27.0, "PBE0-D3(BJ)": 29.0, "r²SCAN-D4": 21.2, "LC-ωPBE-D3(BJ)": 53.4, "ωB97M-V in C-PCM": 15.7}, {"member": "Ge(OH)₃–GeH₃", "ωB97M-V": 87.9, "PBE0-D3(BJ)": 72.3, "r²SCAN-D4": 35.0, "LC-ωPBE-D3(BJ)": 117.2, "ωB97M-V in C-PCM": 71.3}, {"member": "Si(OH)₃–SnH₃", "ωB97M-V": 29.3, "PBE0-D3(BJ)": 32.3, "r²SCAN-D4": 23.8, "LC-ωPBE-D3(BJ)": 38.9, "ωB97M-V in C-PCM": 23.0}, {"member": "Ge(OH)₃–SnH₃", "ωB97M-V": 72.2, "PBE0-D3(BJ)": 63.1, "r²SCAN-D4": 24.4, "LC-ωPBE-D3(BJ)": 101.5, "ωB97M-V in C-PCM": 53.6}], "agreement": {"margin": 4.0, "all methods": {"on_each_member's_sign": {"agree": 5, "disagree": 0}, "on_each_pair's_order": {"agree": 5, "disagree": 1, "too_close_to_tell": 4}}, "PBE0-D3(BJ) against ωB97M-V": {"on_each_member's_sign": {"agree": 5, "disagree": 0}, "on_each_pair's_order": {"agree": 8, "disagree": 0, "too_close_to_tell": 2}, "mean_difference": -3.54, "mean_absolute_difference_as_percent_of_the_mean_size": 12.7, "mean_absolute_difference_in_changes_between_members_as_percent_of_their_mean_size": 29.3}, "r²SCAN-D4 against ωB97M-V": {"on_each_member's_sign": {"agree": 5, "disagree": 0}, "on_each_pair's_order": {"agree": 5, "disagree": 0, "too_close_to_tell": 5}, "mean_difference": -23.8, "mean_absolute_difference_as_percent_of_the_mean_size": 47.5, "mean_absolute_difference_in_changes_between_members_as_percent_of_their_mean_size": 83.1}, "LC-ωPBE-D3(BJ) against ωB97M-V": {"on_each_member's_sign": {"agree": 5, "disagree": 0}, "on_each_pair's_order": {"agree": 9, "disagree": 0, "too_close_to_tell": 1}, "mean_difference": 24.5, "mean_absolute_difference_as_percent_of_the_mean_size": 48.8, "mean_absolute_difference_in_changes_between_members_as_percent_of_their_mean_size": 25.7}, "ωB97M-V in C-PCM against ωB97M-V": {"on_each_member's_sign": {"agree": 5, "disagree": 0}, "on_each_pair's_order": {"agree": 8, "disagree": 0, "too_close_to_tell": 2}, "mean_difference": -12.2, "mean_absolute_difference_as_percent_of_the_mean_size": 24.4, "mean_absolute_difference_in_changes_between_members_as_percent_of_their_mean_size": 20.0}}}]}